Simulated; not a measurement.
{"title": "P (adatom) + Si (top layer) → P (top layer) + Si (adatom), on Si(001)-2×1, strained by +1.5% in its plane", "sort": "incorporation of an adatom", "process": "epitaxy on Si from the vapour, or its doping, pretreatment or contamination", "equation": "P (adatom) + Si (top layer) → P (top layer) + Si (adatom)", "surface": "Si(001)-2×1, strained by +1.5% in its plane: rows of dimers, eight to a cell. It is clean.", "series": [{"series": "incorporation of an adatom, as the strain changes (dopant: P; crystal: Si; face: (001)-2×1; cover: none)", "what_changes": "the strain", "here": "strained by +1.5% in its plane"}, {"series": "incorporation of an adatom, as the dopant changes (crystal: Si; face: (001)-2×1; cover: none; strain: strained by +1.5% in its plane)", "what_changes": "the dopant", "here": "P"}], "method": {"slab": "The slab has 7 atomic layers, and was built, before its strain, at the bulk's r²SCAN+rVV10 lattice constants. Its lowest two layers are held, as is the underside's ending of H. The top's reconstruction and cover were chosen, and weren't tested against others. For this record DFT relaxed all but the 64 held atoms of the slab's 145 (Si₁₁₂PH₃₂), in a periodic cell of 15.61 by 15.61 Å at 90° (2.44 nm²) that is 22.5 Å high.", "dft": "Plane-wave PAW DFT in our DFT code, with a cutoff of 510 eV (around which the plane waves fade out), the single k-point (0.25, 0.25), Gaussian smearing of 0.02 eV and a dipole correction. Structures were converged on r²SCAN+rVV10's own forces, to 0.03 eV/Å unless a doubt says otherwise, by our optimiser, in which a learned potential only chooses the next point. Each energy is then a single point with a search for lower electronic states, magnetic ones included. The values in HSE06-D3(BJ), rev-vdW-DF2 and RPBE are such single points on r²SCAN+rVV10's structures, and not those methods' own minima or saddles. RPBE has no dispersion term, so can put a state that dispersion binds, as it does a large adsorbed molecule, far too high.", "search": "Where a state's sites or forms were searched, that was done with the potential PET-MAD (PET-MAD-S 1.6, learned from r²SCAN without spin), with D3(BJ) added. DFT relaxed the lowest few, and its lowest is given, passing over any that were seen to have split or swapped atoms. A lower form may exist.", "warnings": "The optimiser's points go through the program's interface for dynamics, which can warn of a trajectory's energy whenever the search jumps to an unrelated structure. A real change of electronic state at a given structure shows against its single point, and is then listed as a doubt."}, "known_errors": ["This sort of energy hasn't been checked against measurements.", "On our structures, mostly of non-metals, VASP's single points repeated 133 of r²SCAN+rVV10's barriers to 0.008 eV on average (1% of their mean size), and 159 reaction energies to 0.012 eV (1%). A finer k-mesh moved such values by under 0.01 eV on average (under 1%), and by 0.17 eV at most.", "Energies are electronic ones, extrapolated to no smearing, with no zero-point, thermal or entropy terms and no spin–orbit coupling. They hold for this slab and coverage, and the slab's size wasn't varied for this case."], "values": [{"quantity": "incorporation energy", "definition": "The change in energy as an adatom of P and one Si atom of the top layer swap roles, which is negative where that is favoured. Each adatom is in the lowest place that was found near the site. No path between the two was calculated.", "eV": {"r²SCAN+rVV10": -0.34, "HSE06-D3(BJ)": -0.32, "rev-vdW-DF2": -0.31, "RPBE": -0.3}, "agreement": "The slab's 3 methods with dispersion agree on the sign, and span 0.03 eV, or 9% of r²SCAN+rVV10's value. RPBE, without dispersion, has the same sign as r²SCAN+rVV10."}], "notes": ["HSE06-D3(BJ)'s values are less sure, since the program warned of the state “P as an adatom” and the state “P in the top layer, and the Si atom that it displaced as an adatom nearby” (dispersion reference change)."], "states": {"about": "All of these are r²SCAN+rVV10's, unless a key names another method. An atom's number is its place in the cell, and a bonded neighbour is any atom within about 1.3 times the sum of the covalent radii, which at a saddle can be a mere contact. Bader's charges are left out where their basins were doubtful, and on a slab with covalent bonds between like atoms, where their signs can mislead. Löwdin's are on another scale, and are too positive by the electrons that their orbitals miss, as their mean shows. Atoms' moments are Hirshfeld's. A slab's gap and edges are those of the whole thin slab at its k-points, surface states and underside included, so they aren't the material's own. Those points omit Γ, so they can overstate even the slab's gap, and serve only to compare states. The dipole is the whole cell's, and is positive where its positive end is on top.", "each": [{"state": "P as an adatom", "formula": "Si₁₁₂PH₃₂", "forms_relaxed_by_dft": 6, "bonded_neighbours_Å": {"P145": "Si27 2.27, Si11 2.28, Si15 2.30", "Si11": "P145 2.28, Si12 2.35, Si23 2.41, Si27 2.42"}, "loewdin_charges_e": {"P145": -0.08, "Si11": 0.2, "mean of all atoms": 0.04}, "moments_muB": {"cell": 1.0, "Si12": 0.52, "Si7": 0.13}, "gap_eV": {"r²SCAN+rVV10": 0.39, "HSE06-D3(BJ)": 0.73}, "band_edges_from_the_vacuum_eV": {"r²SCAN+rVV10": {"highest_filled": -5.19, "lowest_empty": -4.79}, "HSE06-D3(BJ)": {"highest_filled": -5.32, "lowest_empty": -4.59}}, "dipole_e_Å": -0.31, "positions_Å": "Si11 8.76 7.99 14.74; Si12 11.10 7.85 14.73; Si15 8.89 11.54 14.75; Si23 7.88 5.96 13.78; Si27 7.81 9.77 13.40; P145 7.72 9.79 15.67"}, {"state": "P in the top layer, and the Si atom that it displaced as an adatom nearby", "formula": "Si₁₁₂PH₃₂", "forms_relaxed_by_dft": 8, "bonded_neighbours_Å": {"Si145": "Si12 2.35, Si16 2.38, Si28 2.41", "P11": "Si27 2.30, Si12 2.32, Si23 2.32"}, "loewdin_charges_e": {"Si145": -0.02, "P11": -0.17, "mean of all atoms": 0.04}, "moments_muB": {"cell": 1.0, "Si15": 0.57}, "gap_eV": {"r²SCAN+rVV10": 0.47, "HSE06-D3(BJ)": 0.83}, "band_edges_from_the_vacuum_eV": {"r²SCAN+rVV10": {"highest_filled": -5.25, "lowest_empty": -4.78}, "HSE06-D3(BJ)": {"highest_filled": -5.4, "lowest_empty": -4.57}}, "dipole_e_Å": -0.31, "positions_Å": "P11 8.37 7.80 14.94; Si12 10.68 7.99 14.86; Si16 10.88 11.54 14.89; Si23 7.95 5.89 13.69; Si27 7.90 9.64 13.64; Si28 11.66 9.76 13.46; Si145 12.00 9.66 15.84"}]}, "run_times": ["relaxations with the learned potential PET-MAD and D3(BJ), 2 runs (145 atoms): 248 to 386 s each on 8 vCPUs (AMD EPYC, Intel Xeon).", "r²SCAN+rVV10 relaxation in our DFT code, with the learned potential PET-MAD choosing the steps, 14 runs (145 atoms): 316 to 784 s each on 16 vCPUs (AMD EPYC).", "r²SCAN+rVV10 single point in our DFT code, with a search for lower electronic states, 14 runs (145 atoms): 126 to 487 s each on 16 vCPUs (AMD EPYC, Intel Xeon).", "rev-vdW-DF2 single point in our DFT code, with a search for lower electronic states, 2 runs (145 atoms): 79 to 106 s each on 16 vCPUs (AMD EPYC).", "RPBE single point in our DFT code, with a search for lower electronic states, 2 runs (145 atoms): 80 to 107 s each on 16 vCPUs (AMD EPYC).", "HSE06-D3(BJ) single point in our DFT code, with a search for lower electronic states, 2 runs (145 atoms): 18 to 24 s each on one H200."]}